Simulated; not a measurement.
{"material": "I-42d CuAlS₂(103) on P6₃/mmc Na₃Sb(10-10)", "family": "junctions of semiconductors and insulators", "design": {"substrate": "Na3Sb", "film": "CuAlS2", "fit": 1}, "method": "One abrupt interface between two stoichiometric slabs in vacuum, at 0 K, with the film strained to the substrate. Indices are on the axes of each space group's standard setting. Each crystal was relaxed beforehand in r²SCAN+rVV10 in VASP. The learned potential PET-MAD ranked its faces and endings, and with D3 chose the arrangement, and but for magnetic metals and some other magnets set the film's thinning and inner displacements and each slab's far face, which DFT holds as they are. r²SCAN+rVV10 in our DFT code (PAW, 480 eV, dipole correction) relaxed up to 6 Å on each side of the interface, and the same atoms of each slab alone, for up to three pairs of endings. The values are those of the pair with the highest work of separation less the cost of its two cuts, which is the potential's less what the bare slabs gain in DFT. Band edges are those of the unstrained bulk crystals in HSE06, plus any spin–orbit shift from r²SCAN in VASP, lined up by the atoms' potentials in each slab's middle, and followed to the interface along any field there.", "check_against_measurements": {"summary": "The valence offsets were compared with published measurements on 103 pairs, whatever face was measured, and the conduction offsets on 40, many of them derived from measured gaps. They were 0.91 and 0.93 eV off (root mean square). Half of the valence offsets were within 0.38 eV, but 19 missed by over 1 eV, and the worst by 3.9 eV. Sorted afterwards, those with a face that is said to be made neutral by a partly filled plane, or with a warning of a field, did no better than predicting no change, and those with a gap of over 6 eV were about 1.2 eV off. The work and the dipole are unchecked. About a fifth of the library was added after this comparison: most of its magnets, ordered alloys and semimetals, every crystal of over 24 atoms, and those with Pr, Nd or a noble gas.", "properties": {"valence offset": {"bar": "missed, with a mean error in a change of 0.92 eV, against a bar of 0.35 and 1.76 for predicting no change", "least_change_taken_as_resolved": "0.95 eV"}, "conduction offset": {"bar": "missed, with a mean error in a change of 0.70 eV, against a bar of 0.35 and 1.42 for predicting no change", "least_change_taken_as_resolved": "0.95 eV"}}}, "known_limit": "Our DFT code often warns that a k-mesh, which is shifted off Γ, lacks the crystal's symmetry. For 107 bulk crystals with that warning, the HSE06 gaps were within 0.1 eV of VASP's. Its effect on the slabs is untested.", "warnings": ["Nothing tests how far the two crystals would react in time, or whether this interface could be grown. Other faces, endings or oxygen contents can give very different values."], "caution": "Some of these results are doubtful; see the notes after them.", "substrate": {"formula": "Na3Sb", "space_group": "P6_3/mmc", "lattice_lengths_A": [5.298, 5.298, 9.427], "face": "(10-10)", "cells_in_the_ending": 1, "outer_planes_before_relaxing": "Na, Na₂Sb at 1.5 Å (the cut goes through a plane of Na₂, and leaves it partly filled, with Na)", "on_the_relaxed_bare_face": "each element's outermost atom lies at a depth of 0.0 Å for Na and 1.5 Å for Sb", "hse06_gap_eV": 0.89, "r2scan_rvv10_gap_without_spin_orbit_coupling_eV": 0.99, "spin_orbit_coupling_included": true, "bare_ionisation_energy_eV": 2.98, "bare_electron_affinity_eV": 2.09}, "film": {"formula": "CuAlS2", "space_group": "I-42d", "lattice_lengths_A": [5.277, 5.277, 10.446], "face": "(103)", "cells_in_the_ending": 1, "outer_planes_before_relaxing": "S, Al at 0.4 Å, S at 0.7 Å, Al at 1.1 Å", "on_the_relaxed_bare_face": "each element's outermost atom lies at a depth of 0.0 Å for S, 1.1 Å for Al and 2.0 Å for Cu", "note": "The lattice lengths are the unstrained crystal's, and the bare levels the strained film's.", "hse06_gap_eV": 3.14, "r2scan_rvv10_gap_without_spin_orbit_coupling_eV": 2.24, "spin_orbit_coupling_included": true, "bare_ionisation_energy_eV": 7.01, "bare_electron_affinity_eV": 3.88}, "fit": "2 cells of CuAlS₂(103) on 2 of Na₃Sb(10-10), with [010] along [1-210], in 99.9 Å² and 192 atoms; the film is strained by +0.4% and −0.6% in the plane and +0.0% along its normal", "values": {"valence_offset_eV": -1.66, "conduction_offset_eV": 0.58, "work_of_separation_J_per_m2": 0.85, "shortest_distance_across_A": 2.66, "interface_dipole_eV": 2.37, "alignment": "straddling (type I), with the lower conduction edge in Na₃Sb and the higher valence edge in Na₃Sb"}, "standard_errors": {}, "definitions": {"valence_offset_eV": "The film's valence edge less the substrate's.", "conduction_offset_eV": "The film's conduction edge less the substrate's.", "work_of_separation_J_per_m2": "The energy to part the interface into two relaxed slabs, with the film still strained.", "shortest_distance_across_A": "The shortest distance between an atom of the substrate and one of the film.", "interface_dipole_eV": "How far joining raises the film's levels against the substrate's, from where a common vacuum level puts them."}, "search": ["the learned potential PET-MAD, with D3's dispersion, relaxed 32 placings of 2 pairs of endings, and has a work of separation of 0.91 J/m² for this one", "Na₃Sb ends, before relaxing and in one cell of its face, in Na, Na₂Sb at 1.5 Å (the cut goes through a plane of Na₂, and leaves it partly filled, with Na)", "CuAlS₂ ends, before relaxing and in one cell of its face, in S, Al at 0.4 Å, S at 0.7 Å, Al at 1.1 Å"], "other_endings": ["in the same DFT with CuAlS₂ ending in Cu, S at 0.4 Å, Cu at 0.7 Å, S at 1.1 Å, which ranks 0.15 J/m² behind: valence offset −1.50 eV, conduction offset +0.75 eV, dipole +2.09 eV and work of separation 0.69 J/m², with a bare ionisation energy of 6.57 eV for CuAlS₂ and Cu–Sb nearest across (its joined cell's furthest atom, of Na, moved 2.22 Å; less sure, for a rearranged joined cell)"], "bonding": "shortest distance across 2.66 Å (Al–Sb, the film's atom first); contacts within 1.17 times their covalent radii and 0.7 Å of both atoms' shortest: Al–Sb 2.0 per nm² at 2.66–2.67 Å, S–Na 12.0 per nm² at 2.70–3.10 Å, Cu–Na 1.0 per nm² at 2.99 Å, Al–Na 1.0 per nm² at 3.19 Å", "structure": {"cell_A": [[5.298, 0.0, 0.0], [0.0, 18.854, 0.0], [0.0, 0.0, 57.6]], "symbols": "Na Na Na Sb Na Na Sb Na Na Na Na Sb Na Na Sb Na Na Na Na Sb Na Na Sb Na Na Na Na Sb Na Na Sb Na Na Na Na Sb Na Na Sb Na Na Na Na Sb Na Na Sb Na Na Na Na Sb Na Na Sb Na Na Na Na Sb Na Na Sb Na Na Na Na Sb Na Na Sb Na Na Na Na Sb Na Na Sb Na Cu S Cu S Al S Al S Cu S Cu S Al S Al S Cu S Cu S Al S Al S Cu S Cu S Al S Al S Cu S Cu S Al S Al S Cu S Cu S Al S Al S Cu S Cu S Al S Al S Cu S Cu S Al S Al S Cu S Cu S Al S Al S Cu S Cu S Al S Al S Cu S Cu S Al S Al S Cu S Cu S Al S Al S Cu S Cu S Al S Al S Cu S Cu S Al S Al S", "substrate_atoms": 80, "positions_from_the_learned_potential_A": [[2.65, 7.08, 7.24], [5.3, 3.99, 8.79], [0.0, 0.72, 8.79], [0.0, 7.07, 8.72], [2.64, 5.5, 10.25], [2.65, 8.64, 10.25], [2.65, 2.36, 10.04], [0.0, 7.06, 11.76], [0.0, 2.35, 11.71], [2.65, 3.92, 13.26], [2.65, 0.79, 13.26], [2.65, 7.07, 13.26], [0.0, 5.5, 14.79], [0.0, 8.64, 14.79], [0.0, 2.36, 14.79], [2.65, 7.07, 16.32], [2.65, 2.36, 16.32], [5.3, 3.92, 17.85], [5.3, 0.79, 17.85], [5.3, 7.07, 17.85], [2.65, 5.5, 19.38], [2.65, 8.64, 19.38], [2.65, 2.36, 19.38], [5.3, 7.07, 20.91], [5.3, 2.36, 20.91], [2.65, 3.92, 22.44], [2.65, 0.79, 22.44], [2.65, 7.07, 22.44], [0.0, 5.5, 23.97], [0.0, 8.64, 23.97], [0.0, 2.36, 23.97], [2.81, 6.81, 25.46], [2.41, 3.06, 25.72], [4.87, 4.26, 28.11], [5.02, 1.12, 26.84], [0.23, 7.09, 26.88], [2.33, 5.65, 29.52], [2.94, 8.54, 28.03], [1.96, 2.4, 28.82], [4.66, 18.24, 29.78], [2.65, 16.51, 7.24], [5.3, 13.41, 8.79], [0.0, 10.15, 8.79], [0.0, 16.5, 8.72], [2.64, 14.93, 10.25], [2.65, 18.06, 10.25], [2.65, 11.78, 10.04], [0.0, 16.49, 11.76], [0.0, 11.78, 11.71], [2.65, 13.35, 13.26], [2.65, 10.22, 13.26], [2.65, 16.5, 13.26], [0.0, 14.93, 14.79], [0.0, 18.07, 14.79], [0.0, 11.78, 14.79], [2.65, 16.5, 16.32], [2.65, 11.78, 16.32], [5.3, 13.35, 17.85], [5.3, 10.22, 17.85], [5.3, 16.5, 17.85], [2.65, 14.93, 19.38], [2.65, 18.07, 19.38], [2.65, 11.78, 19.38], [5.3, 16.5, 20.91], [5.3, 11.78, 20.91], [2.65, 13.35, 22.44], [2.65, 10.22, 22.44], [2.65, 16.5, 22.44], [0.0, 14.93, 23.97], [0.0, 18.07, 23.97], [0.0, 11.78, 23.97], [2.55, 16.26, 25.43], [2.74, 12.26, 25.61], [0.35, 13.5, 28.22], [0.14, 10.29, 26.71], [5.14, 16.55, 26.96], [2.8, 15.24, 28.67], [2.23, 18.32, 27.8], [3.23, 11.69, 28.65], [0.41, 10.13, 29.88], [3.12, 12.98, 49.66], [1.62, 14.28, 50.36], [2.83, 15.87, 49.3], [1.87, 17.86, 49.79], [0.16, 9.93, 48.6], [4.69, 12.02, 48.59], [0.69, 13.92, 48.4], [4.62, 15.7, 47.93], [0.89, 17.54, 47.78], [1.91, 9.81, 47.22], [3.22, 11.67, 46.84], [1.92, 13.54, 46.5], [3.29, 15.3, 46.15], [1.96, 17.11, 45.78], [0.63, 9.47, 45.38], [4.59, 11.27, 45.01], [0.63, 13.11, 44.68], [4.55, 14.91, 44.31], [0.64, 16.71, 43.95], [1.94, 9.11, 43.61], [3.27, 10.9, 43.22], [1.98, 12.72, 42.86], [3.27, 14.53, 42.49], [1.94, 16.32, 42.11], [0.63, 8.73, 41.77], [4.55, 10.53, 41.4], [0.64, 12.33, 41.04], [4.59, 14.16, 40.7], [0.62, 15.95, 40.32], [4.63, 17.77, 39.95], [3.27, 10.15, 39.58], [1.94, 11.94, 39.2], [3.28, 13.78, 38.86], [1.9, 15.58, 38.49], [3.28, 17.38, 38.14], [4.59, 9.78, 37.79], [0.62, 11.57, 37.41], [4.63, 13.39, 37.05], [0.62, 15.2, 36.68], [4.59, 16.99, 36.29], [3.2, 9.47, 36.01], [1.86, 11.25, 35.56], [3.35, 12.97, 35.15], [1.93, 14.81, 34.87], [3.24, 16.64, 34.59], [4.56, 9.01, 34.22], [0.52, 10.85, 33.76], [4.48, 12.59, 33.17], [0.64, 14.49, 33.0], [4.44, 16.22, 32.73], [0.84, 17.9, 32.34], [1.9, 10.35, 32.09], [3.06, 12.13, 31.29], [1.71, 13.98, 31.05], [2.46, 15.95, 31.74], [1.99, 17.54, 30.37], [0.47, 3.56, 49.66], [4.27, 4.85, 50.36], [0.18, 6.44, 49.3], [4.52, 8.44, 49.79], [2.81, 0.5, 48.6], [2.04, 2.6, 48.59], [3.34, 4.49, 48.4], [1.97, 6.27, 47.93], [3.54, 8.11, 47.78], [4.56, 0.39, 47.22], [0.57, 2.25, 46.84], [4.57, 4.11, 46.5], [0.64, 5.87, 46.15], [4.61, 7.68, 45.78], [3.27, 0.05, 45.38], [1.94, 1.85, 45.01], [3.28, 3.69, 44.68], [1.9, 5.48, 44.31], [3.28, 7.28, 43.95], [4.59, 18.54, 43.61], [0.62, 1.47, 43.22], [4.63, 3.29, 42.86], [0.62, 5.1, 42.49], [4.59, 6.9, 42.11], [3.28, 18.16, 41.77], [1.9, 1.1, 41.4], [3.28, 2.9, 41.04], [1.94, 4.73, 40.7], [3.27, 6.52, 40.32], [1.98, 8.34, 39.95], [0.62, 0.73, 39.58], [4.59, 2.52, 39.2], [0.63, 4.36, 38.86], [4.55, 6.15, 38.49], [0.64, 7.95, 38.14], [1.94, 0.35, 37.79], [3.27, 2.14, 37.41], [1.98, 3.96, 37.05], [3.27, 5.78, 36.68], [1.94, 7.57, 36.29], [0.6, 0.01, 35.97], [4.57, 1.81, 35.57], [0.73, 3.55, 35.13], [4.58, 5.37, 34.86], [0.57, 7.2, 34.59], [2.01, 18.48, 34.2], [3.38, 1.41, 33.68], [2.0, 3.15, 33.23], [3.39, 5.0, 32.9], [1.75, 6.75, 32.71], [3.33, 8.49, 32.39], [4.78, 0.97, 31.97], [0.86, 2.65, 31.24], [4.64, 4.45, 31.01], [5.1, 6.51, 31.64], [4.17, 7.96, 30.37]], "relaxed_positions_A": [[2.65, 7.08, 7.24], [5.3, 3.99, 8.79], [0.0, 0.72, 8.79], [0.0, 7.07, 8.72], [2.64, 5.5, 10.25], [2.65, 8.64, 10.25], [2.65, 2.36, 10.04], [0.0, 7.06, 11.76], [0.0, 2.35, 11.71], [2.65, 3.92, 13.26], [2.65, 0.79, 13.26], [2.65, 7.07, 13.26], [0.0, 5.5, 14.79], [0.0, 8.64, 14.79], [0.0, 2.36, 14.79], [2.65, 7.07, 16.32], [2.65, 2.36, 16.32], [5.3, 3.92, 17.85], [5.3, 0.79, 17.85], [5.3, 7.07, 17.85], [2.65, 5.5, 19.38], [2.65, 8.64, 19.38], [2.65, 2.36, 19.38], [5.3, 7.07, 20.91], [5.3, 2.36, 20.91], [2.65, 3.92, 22.44], [2.65, 0.79, 22.44], [2.65, 7.07, 22.44], [0.0, 5.5, 23.97], [0.0, 8.64, 23.97], [0.0, 2.36, 23.97], [2.81, 6.85, 25.46], [2.45, 3.0, 25.68], [4.91, 4.27, 28.06], [5.04, 1.14, 26.85], [0.25, 7.15, 26.95], [2.36, 5.7, 29.36], [2.95, 8.59, 28.03], [1.99, 2.44, 28.84], [4.67, 18.28, 29.79], [2.65, 16.51, 7.24], [5.3, 13.41, 8.79], [0.0, 10.15, 8.79], [0.0, 16.5, 8.72], [2.64, 14.93, 10.25], [2.65, 18.06, 10.25], [2.65, 11.78, 10.04], [0.0, 16.49, 11.76], [0.0, 11.78, 11.71], [2.65, 13.35, 13.26], [2.65, 10.22, 13.26], [2.65, 16.5, 13.26], [0.0, 14.93, 14.79], [0.0, 18.07, 14.79], [0.0, 11.78, 14.79], [2.65, 16.5, 16.32], [2.65, 11.78, 16.32], [5.3, 13.35, 17.85], [5.3, 10.22, 17.85], [5.3, 16.5, 17.85], [2.65, 14.93, 19.38], [2.65, 18.07, 19.38], [2.65, 11.78, 19.38], [5.3, 16.5, 20.91], [5.3, 11.78, 20.91], [2.65, 13.35, 22.44], [2.65, 10.22, 22.44], [2.65, 16.5, 22.44], [0.0, 14.93, 23.97], [0.0, 18.07, 23.97], [0.0, 11.78, 23.97], [2.54, 16.3, 25.42], [2.74, 12.23, 25.58], [0.3, 13.53, 28.08], [0.15, 10.3, 26.68], [5.11, 16.61, 26.99], [2.75, 15.28, 28.65], [2.24, 18.35, 27.82], [3.22, 11.73, 28.67], [0.44, 10.08, 29.84], [3.12, 12.96, 49.71], [1.62, 14.26, 50.41], [2.83, 15.85, 49.34], [1.87, 17.84, 49.83], [0.16, 9.91, 48.65], [4.68, 12.0, 48.63], [0.69, 13.9, 48.44], [4.62, 15.68, 47.97], [0.89, 17.52, 47.82], [1.91, 9.79, 47.26], [3.21, 11.65, 46.88], [1.92, 13.52, 46.54], [3.29, 15.28, 46.2], [1.96, 17.09, 45.82], [0.62, 9.45, 45.42], [4.59, 11.25, 45.06], [0.62, 13.09, 44.72], [4.55, 14.89, 44.35], [0.63, 16.69, 43.99], [1.94, 9.09, 43.65], [3.26, 10.88, 43.27], [1.98, 12.7, 42.9], [3.26, 14.51, 42.53], [1.94, 16.3, 42.15], [0.62, 8.71, 41.81], [4.55, 10.51, 41.45], [0.63, 12.31, 41.09], [4.59, 14.14, 40.74], [0.62, 15.93, 40.36], [4.62, 17.75, 40.0], [3.26, 10.13, 39.63], [1.94, 11.92, 39.24], [3.27, 13.76, 38.9], [1.9, 15.56, 38.54], [3.28, 17.36, 38.18], [4.59, 9.76, 37.84], [0.62, 11.55, 37.45], [4.62, 13.37, 37.09], [0.62, 15.18, 36.72], [4.59, 16.97, 36.33], [3.21, 9.44, 36.03], [1.85, 11.23, 35.6], [3.33, 12.97, 35.18], [1.93, 14.82, 34.91], [3.26, 16.63, 34.61], [4.57, 9.0, 34.25], [0.53, 10.84, 33.79], [4.47, 12.57, 33.21], [0.62, 14.42, 33.04], [4.47, 16.22, 32.76], [0.84, 17.98, 32.37], [1.89, 10.36, 32.1], [3.07, 12.12, 31.3], [1.73, 13.98, 31.09], [2.48, 15.95, 31.76], [1.99, 17.55, 30.42], [0.47, 3.54, 49.71], [4.26, 4.83, 50.41], [0.18, 6.42, 49.34], [4.52, 8.42, 49.83], [2.81, 0.48, 48.65], [2.04, 2.58, 48.63], [3.34, 4.47, 48.44], [1.97, 6.25, 47.97], [3.54, 8.09, 47.82], [4.56, 0.37, 47.26], [0.56, 2.22, 46.88], [4.57, 4.09, 46.54], [0.64, 5.85, 46.2], [4.61, 7.66, 45.82], [3.27, 0.03, 45.42], [1.94, 1.83, 45.06], [3.27, 3.67, 44.72], [1.9, 5.46, 44.35], [3.28, 7.26, 43.99], [4.59, 18.52, 43.65], [0.62, 1.45, 43.27], [4.62, 3.27, 42.9], [0.62, 5.08, 42.53], [4.59, 6.88, 42.15], [3.27, 18.14, 41.81], [1.9, 1.08, 41.45], [3.28, 2.88, 41.09], [1.94, 4.71, 40.74], [3.26, 6.5, 40.36], [1.98, 8.32, 40.0], [0.62, 0.71, 39.63], [4.59, 2.5, 39.24], [0.62, 4.34, 38.9], [4.55, 6.13, 38.54], [0.63, 7.93, 38.18], [1.94, 0.33, 37.84], [3.26, 2.12, 37.45], [1.98, 3.94, 37.09], [3.26, 5.75, 36.72], [1.94, 7.55, 36.33], [0.61, -0.01, 36.0], [4.56, 1.79, 35.61], [0.72, 3.55, 35.16], [4.57, 5.37, 34.9], [0.58, 7.19, 34.6], [2.03, 18.47, 34.23], [3.38, 1.41, 33.71], [1.99, 3.14, 33.27], [3.39, 4.96, 32.93], [1.76, 6.74, 32.74], [3.33, 8.53, 32.41], [4.78, 0.99, 32.0], [0.87, 2.67, 31.24], [4.64, 4.45, 31.05], [5.11, 6.52, 31.64], [4.13, 7.96, 30.39]], "largest_force_eV_per_A": 0.025}, "notes_on_the_results": {"warnings": ["Na₃Sb's bare levels, and so the dipole, are those of its partly filled plane, and may be far from a real surface's. So may the line-up, where the crystals hardly bond.", "The joined cell has rearranged, moving an atom of Na in Na₃Sb by 3.0 Å, and another search could end elsewhere."]}, "run_times": ["structure search with the learned potential PET-MAD and D3 (192 atoms): 446 s on 16 vCPUs (AMD EPYC).", "r²SCAN+rVV10 potentials and edges of a bulk crystal in our DFT code, 2 runs (8 atoms): 6 to 9 s each on 16 vCPUs (AMD EPYC).", "HSE06 band edges of a bulk crystal in our DFT code, 2 runs (8 atoms): 10 to 15 s each on 16 vCPUs (AMD EPYC).", "r²SCAN+rVV10 relaxation of a slab in our DFT code, 5 runs (80 to 192 atoms): 132 to 1,117 s each on 16 vCPUs (AMD EPYC).", "r²SCAN+rVV10 single point of a slab in our DFT code, 5 runs (80 to 192 atoms): 59 to 436 s each on 16 vCPUs (AMD EPYC, Intel Xeon)."]}